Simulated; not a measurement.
{"material": "I-42m Ag₂ZnSnS₄(001) on Pnma LaScO₃(100)", "family": "junctions of semiconductors and insulators", "design": {"substrate": "LaScO3", "film": "Ag2ZnSnS4", "fit": 1}, "method": "One abrupt interface between two stoichiometric slabs in vacuum, at 0 K, with the film strained to the substrate. Indices are on the axes of each space group's standard setting. Each crystal was relaxed beforehand in r²SCAN+rVV10 in VASP. The learned potential PET-MAD ranked its faces and endings, and with D3 chose the arrangement, and but for magnetic metals and some other magnets set the film's thinning and inner displacements and each slab's far face, which DFT holds as they are. r²SCAN+rVV10 in our DFT code (PAW, 480 eV, dipole correction) relaxed up to 6 Å on each side of the interface, and the same atoms of each slab alone, for up to three pairs of endings. The values are those of the pair with the highest work of separation less the cost of its two cuts, which is the potential's less what the bare slabs gain in DFT. Band edges are those of the unstrained bulk crystals in HSE06, plus any spin–orbit shift from r²SCAN in VASP, lined up by the atoms' potentials in each slab's middle, and followed to the interface along any field there.", "check_against_measurements": {"summary": "The valence offsets were compared with published measurements on 103 pairs, whatever face was measured, and the conduction offsets on 40, many of them derived from measured gaps. They were 0.91 and 0.93 eV off (root mean square). Half of the valence offsets were within 0.38 eV, but 19 missed by over 1 eV, and the worst by 3.9 eV. Sorted afterwards, those with a face that is said to be made neutral by a partly filled plane, or with a warning of a field, did no better than predicting no change, and those with a gap of over 6 eV were about 1.2 eV off. The work and the dipole are unchecked. About a fifth of the library was added after this comparison: most of its magnets, ordered alloys and semimetals, every crystal of over 24 atoms, and those with Pr, Nd or a noble gas.", "properties": {"valence offset": {"bar": "missed, with a mean error in a change of 0.92 eV, against a bar of 0.35 and 1.76 for predicting no change", "least_change_taken_as_resolved": "0.95 eV"}, "conduction offset": {"bar": "missed, with a mean error in a change of 0.70 eV, against a bar of 0.35 and 1.42 for predicting no change", "least_change_taken_as_resolved": "0.95 eV"}}}, "warnings": ["Nothing tests how far the two crystals would react in time, or whether this interface could be grown. Other faces, endings or oxygen contents can give very different values."], "caution": "Some of these results are doubtful; see the notes after them.", "substrate": {"formula": "LaScO3", "space_group": "Pnma", "lattice_lengths_A": [5.786, 8.083, 5.672], "face": "(100)", "cells_in_the_ending": 1, "outer_planes_before_relaxing": "O₂, LaSc₂O at 1.1 Å, LaO at 1.4 Å, O₂ at 2.4 Å", "on_the_relaxed_bare_face": "each element's outermost atom lies at a depth of 0.0 Å for O, 0.7 Å for La and 0.9 Å for Sc", "hse06_gap_eV": 5.84, "r2scan_rvv10_gap_without_spin_orbit_coupling_eV": 4.51, "spin_orbit_coupling_included": true, "bare_ionisation_energy_eV": 6.97, "bare_electron_affinity_eV": 1.13}, "film": {"formula": "Ag2ZnSnS4", "space_group": "I-42m", "lattice_lengths_A": [5.451, 5.451, 12.152], "face": "(001)", "cells_in_the_ending": 1, "outer_planes_before_relaxing": "Ag, S₂ at 1.6 Å (the cut goes through a plane of Ag₂, and leaves it partly filled, with Ag)", "on_the_relaxed_bare_face": "each element's outermost atom lies at a depth of 0.0 Å for Ag, 0.4 Å for S, 1.8 Å for Zn and 1.8 Å for Sn", "note": "The lattice lengths are the unstrained crystal's, and the bare levels the strained film's.", "hse06_gap_eV": 1.32, "r2scan_rvv10_gap_without_spin_orbit_coupling_eV": 0.64, "spin_orbit_coupling_included": true, "bare_ionisation_energy_eV": 5.67, "bare_electron_affinity_eV": 4.34}, "fit": "3 cells of Ag₂ZnSnS₄(001) on 2 of LaScO₃(100), with [010] along [001], in 91.7 Å² and 236 atoms; the film is strained by +4.1% and −1.1% in the plane and −1.8% along its normal", "values": {"valence_offset_eV": 1.94, "conduction_offset_eV": -2.57, "work_of_separation_J_per_m2": 0.58, "shortest_distance_across_A": 2.29, "interface_dipole_eV": 0.65, "alignment": "straddling (type I), with the lower conduction edge in Ag₂ZnSnS₄ and the higher valence edge in Ag₂ZnSnS₄"}, "standard_errors": {}, "definitions": {"valence_offset_eV": "The film's valence edge less the substrate's.", "conduction_offset_eV": "The film's conduction edge less the substrate's.", "work_of_separation_J_per_m2": "The energy to part the interface into two relaxed slabs, with the film still strained.", "shortest_distance_across_A": "The shortest distance between an atom of the substrate and one of the film.", "interface_dipole_eV": "How far joining raises the film's levels against the substrate's, from where a common vacuum level puts them."}, "search": ["the learned potential PET-MAD, with D3's dispersion, relaxed 32 placings, and has a work of separation of 0.66 J/m² for this one", "LaScO₃ ends, before relaxing and in one cell of its face, in O₂, LaSc₂O at 1.1 Å, LaO at 1.4 Å, O₂ at 2.4 Å", "Ag₂ZnSnS₄ ends, before relaxing and in one cell of its face, in Ag, S₂ at 1.6 Å (the cut goes through a plane of Ag₂, and leaves it partly filled, with Ag)"], "other_endings": [], "bonding": "shortest distance across 2.29 Å (Ag–O, the film's atom first); contacts within 1.17 times their covalent radii and 0.7 Å of both atoms' shortest: Ag–O 3.3 per nm² at 2.29–2.35 Å, S–La 1.1 per nm² at 3.31 Å", "structure": {"cell_A": [[5.672, 0.0, 0.0], [0.0, 16.166, 0.0], [0.0, 0.0, 56.0]], "symbols": "O O La O Sc Sc O La O O O O La O Sc Sc O La O O O O La O Sc Sc O La O O O O La O Sc Sc O La O O O O La O Sc Sc O La O O O O La O Sc Sc O La O O O O La O Sc Sc O La O O O O La O Sc Sc O La O O O O La O Sc Sc O La O O O O La O Sc Sc O La O O O O La O Sc Sc O La O O O O La O Sc Sc O La O O O O La O Sc Sc O La O O O O La O Sc Sc O La O O Ag S S Zn Sn S S Ag Ag S S Zn Sn S S Ag Ag S S Zn Sn S S Ag Ag S S Zn Sn S S Ag Ag S S Zn Sn S S Ag Ag S S Zn Sn S S Ag Ag S S Zn Sn S S Ag Ag S S Zn Sn S S Ag Ag S S Zn Sn S S Ag Ag S S Zn Sn S S Ag Ag S S Zn Sn S S Ag Ag S S Zn Sn S S Ag", "substrate_atoms": 140, "positions_from_the_learned_potential_A": [[3.72, 3.93, 6.61], [3.72, 0.12, 6.61], [2.95, 6.07, 7.32], [0.51, 2.02, 7.24], [5.5, 0.1, 7.55], [5.5, 3.95, 7.54], [5.27, 6.06, 7.62], [2.81, 2.03, 7.64], [1.64, 4.44, 8.64], [1.64, 7.68, 8.64], [4.56, 3.64, 9.26], [4.56, 0.4, 9.26], [0.1, 6.06, 10.09], [2.28, 2.02, 10.16], [2.81, 0.01, 10.35], [2.81, 4.03, 10.35], [3.38, 6.06, 10.48], [5.62, 2.02, 10.66], [1.16, 4.47, 11.55], [1.16, 7.66, 11.55], [3.99, 3.61, 12.08], [3.99, 0.43, 12.08], [2.77, 6.06, 13.0], [0.56, 2.02, 13.07], [0.0, 0.0, 13.26], [0.0, 4.04, 13.26], [5.11, 6.06, 13.45], [2.9, 2.02, 13.51], [1.68, 4.47, 14.44], [1.68, 7.66, 14.44], [4.52, 3.61, 14.97], [4.52, 0.43, 14.97], [0.06, 6.06, 15.9], [2.27, 2.02, 15.96], [2.84, 0.0, 16.15], [2.84, 4.04, 16.15], [3.4, 6.06, 16.34], [5.61, 2.02, 16.41], [1.16, 4.47, 17.33], [1.16, 7.66, 17.33], [3.99, 3.61, 17.86], [3.99, 0.43, 17.86], [2.77, 6.06, 18.79], [0.56, 2.02, 18.86], [0.0, 0.0, 19.04], [0.0, 4.04, 19.04], [5.11, 6.06, 19.23], [2.9, 2.02, 19.3], [1.68, 4.47, 20.22], [1.68, 7.66, 20.22], [4.49, 3.61, 20.73], [4.5, 0.4, 20.74], [0.04, 6.08, 21.63], [2.29, 2.01, 21.72], [2.84, 16.16, 21.97], [2.84, 4.03, 21.93], [3.37, 6.06, 22.12], [5.6, 2.01, 22.16], [1.05, 4.4, 22.94], [1.09, 7.73, 23.01], [3.95, 3.61, 23.69], [3.99, 0.46, 23.7], [2.88, 6.08, 24.57], [0.48, 2.04, 24.6], [0.13, 16.12, 24.68], [0.11, 4.11, 24.64], [5.17, 6.05, 24.88], [2.77, 2.07, 25.18], [1.85, 4.26, 25.62], [1.92, 7.86, 25.67], [3.72, 12.01, 6.61], [3.72, 8.2, 6.61], [2.95, 14.15, 7.32], [0.51, 10.11, 7.24], [5.5, 8.18, 7.55], [5.5, 12.03, 7.54], [5.27, 14.15, 7.62], [2.81, 10.11, 7.64], [1.64, 12.53, 8.64], [1.64, 15.76, 8.64], [4.56, 11.72, 9.26], [4.56, 8.48, 9.26], [0.1, 14.15, 10.09], [2.28, 10.1, 10.16], [2.81, 8.09, 10.35], [2.81, 12.12, 10.35], [3.38, 14.15, 10.48], [5.62, 10.1, 10.66], [1.16, 12.55, 11.55], [1.16, 15.74, 11.55], [3.99, 11.7, 12.08], [3.99, 8.51, 12.08], [2.77, 14.14, 13.0], [0.56, 10.1, 13.07], [0.0, 8.08, 13.26], [0.0, 12.12, 13.26], [5.11, 14.14, 13.45], [2.9, 10.1, 13.51], [1.68, 12.55, 14.44], [1.68, 15.74, 14.44], [4.52, 11.7, 14.97], [4.52, 8.51, 14.97], [0.06, 14.14, 15.9], [2.27, 10.1, 15.96], [2.84, 8.08, 16.15], [2.84, 12.12, 16.15], [3.4, 14.14, 16.34], [5.61, 10.1, 16.41], [1.16, 12.55, 17.33], [1.16, 15.74, 17.33], [3.99, 11.7, 17.86], [3.99, 8.51, 17.86], [2.77, 14.14, 18.79], [0.56, 10.1, 18.86], [0.0, 8.08, 19.04], [0.0, 12.12, 19.04], [5.11, 14.14, 19.23], [2.9, 10.1, 19.3], [1.68, 12.55, 20.22], [1.68, 15.74, 20.22], [4.51, 11.72, 20.76], [4.51, 8.52, 20.74], [0.04, 14.12, 21.65], [2.29, 10.11, 21.77], [2.85, 8.1, 21.94], [2.85, 12.13, 21.98], [3.38, 14.15, 22.21], [5.58, 10.11, 22.24], [1.09, 12.48, 23.06], [1.04, 15.81, 22.97], [4.02, 11.7, 23.71], [4.01, 8.5, 23.67], [2.9, 14.12, 24.73], [0.44, 10.09, 24.71], [0.16, 7.98, 24.76], [0.15, 12.2, 24.8], [5.21, 14.16, 25.01], [2.78, 10.05, 25.11], [1.95, 12.24, 25.74], [1.93, 16.07, 25.61], [3.91, 13.5, 49.39], [2.29, 11.9, 49.04], [5.55, 9.71, 49.04], [3.91, 10.8, 47.65], [1.08, 13.49, 47.62], [5.29, 12.12, 46.24], [2.54, 9.48, 46.24], [1.08, 10.79, 44.61], [3.9, 13.49, 44.65], [5.35, 9.4, 43.02], [2.47, 12.19, 43.02], [1.06, 13.48, 41.65], [3.9, 10.79, 41.65], [2.46, 9.4, 40.27], [5.34, 12.18, 40.27], [3.91, 13.49, 38.65], [1.07, 10.79, 38.68], [2.51, 12.1, 37.06], [5.3, 9.49, 37.06], [3.9, 10.79, 35.68], [1.06, 13.48, 35.68], [5.3, 12.09, 34.31], [2.51, 9.48, 34.31], [1.08, 10.79, 32.68], [3.9, 13.49, 32.72], [5.39, 9.42, 31.06], [2.43, 12.17, 31.1], [1.02, 13.47, 29.68], [3.92, 10.82, 29.74], [2.71, 9.28, 28.27], [5.05, 12.4, 28.25], [1.22, 11.04, 27.79], [3.91, 8.11, 49.39], [2.29, 6.51, 49.04], [5.55, 4.32, 49.04], [3.91, 5.41, 47.65], [1.08, 8.1, 47.62], [5.29, 6.73, 46.24], [2.54, 4.09, 46.24], [1.08, 5.4, 44.61], [3.9, 8.1, 44.65], [5.35, 4.02, 43.02], [2.47, 6.8, 43.02], [1.06, 8.1, 41.65], [3.9, 5.4, 41.65], [2.46, 4.01, 40.27], [5.34, 6.79, 40.27], [3.91, 8.1, 38.65], [1.07, 5.41, 38.68], [2.51, 6.71, 37.06], [5.3, 4.1, 37.06], [3.9, 5.4, 35.68], [1.06, 8.09, 35.68], [5.3, 6.7, 34.31], [2.51, 4.09, 34.31], [1.08, 5.4, 32.68], [3.9, 8.1, 32.72], [5.38, 4.03, 31.1], [2.43, 6.83, 31.06], [1.06, 8.1, 29.6], [3.93, 5.44, 29.75], [2.69, 3.82, 28.46], [5.15, 6.96, 28.27], [1.1, 5.41, 27.53], [3.91, 2.72, 49.39], [2.29, 1.12, 49.04], [5.55, 15.1, 49.04], [3.91, 0.02, 47.65], [1.08, 2.72, 47.62], [5.29, 1.34, 46.24], [2.54, 14.87, 46.24], [1.08, 0.02, 44.61], [3.9, 2.71, 44.65], [5.35, 14.79, 43.02], [2.47, 1.41, 43.02], [1.06, 2.71, 41.65], [3.9, 0.01, 41.65], [2.46, 14.78, 40.27], [5.34, 1.4, 40.27], [3.91, 2.71, 38.65], [1.07, 0.02, 38.68], [2.51, 1.32, 37.06], [5.3, 14.88, 37.06], [3.9, 0.01, 35.68], [1.06, 2.7, 35.68], [5.3, 1.31, 34.31], [2.51, 14.87, 34.31], [1.08, 0.02, 32.68], [3.9, 2.71, 32.72], [5.37, 14.81, 31.09], [2.43, 1.37, 31.08], [1.04, 2.71, 29.7], [3.88, 16.15, 29.72], [2.69, 14.52, 28.38], [5.09, 1.56, 28.23], [1.04, 16.11, 27.76]], "relaxed_positions_A": [[3.72, 3.93, 6.61], [3.72, 0.12, 6.61], [2.95, 6.07, 7.32], [0.51, 2.02, 7.24], [5.5, 0.1, 7.55], [5.5, 3.95, 7.54], [5.27, 6.06, 7.62], [2.81, 2.03, 7.64], [1.64, 4.44, 8.64], [1.64, 7.68, 8.64], [4.56, 3.64, 9.26], [4.56, 0.4, 9.26], [0.1, 6.06, 10.09], [2.28, 2.02, 10.16], [2.81, 0.01, 10.35], [2.81, 4.03, 10.35], [3.38, 6.06, 10.48], [5.62, 2.02, 10.66], [1.16, 4.47, 11.55], [1.16, 7.66, 11.55], [3.99, 3.61, 12.08], [3.99, 0.43, 12.08], [2.77, 6.06, 13.0], [0.56, 2.02, 13.07], [0.0, 0.0, 13.26], [0.0, 4.04, 13.26], [5.11, 6.06, 13.45], [2.9, 2.02, 13.51], [1.68, 4.47, 14.44], [1.68, 7.66, 14.44], [4.52, 3.61, 14.97], [4.52, 0.43, 14.97], [0.06, 6.06, 15.9], [2.27, 2.02, 15.96], [2.84, 0.0, 16.15], [2.84, 4.04, 16.15], [3.4, 6.06, 16.34], [5.61, 2.02, 16.41], [1.16, 4.47, 17.33], [1.16, 7.66, 17.33], [3.99, 3.61, 17.86], [3.99, 0.43, 17.86], [2.77, 6.06, 18.79], [0.56, 2.02, 18.86], [0.0, 0.0, 19.04], [0.0, 4.04, 19.04], [5.11, 6.06, 19.23], [2.9, 2.02, 19.3], [1.68, 4.47, 20.22], [1.68, 7.66, 20.22], [4.5, 3.62, 20.74], [4.5, 0.4, 20.75], [0.04, 6.08, 21.64], [2.29, 2.01, 21.76], [2.85, 16.16, 21.97], [2.84, 4.03, 21.93], [3.36, 6.06, 22.09], [5.59, 2.01, 22.17], [1.07, 4.4, 22.97], [1.1, 7.73, 23.03], [3.96, 3.62, 23.69], [4.0, 0.44, 23.7], [2.86, 6.09, 24.55], [0.45, 2.04, 24.64], [0.13, 16.11, 24.71], [0.11, 4.12, 24.67], [5.16, 6.05, 24.89], [2.76, 2.07, 25.15], [1.85, 4.26, 25.64], [1.9, 7.87, 25.69], [3.72, 12.01, 6.61], [3.72, 8.2, 6.61], [2.95, 14.15, 7.32], [0.51, 10.11, 7.24], [5.5, 8.18, 7.55], [5.5, 12.03, 7.54], [5.27, 14.15, 7.62], [2.81, 10.11, 7.64], [1.64, 12.53, 8.64], [1.64, 15.76, 8.64], [4.56, 11.72, 9.26], [4.56, 8.48, 9.26], [0.1, 14.15, 10.09], [2.28, 10.1, 10.16], [2.81, 8.09, 10.35], [2.81, 12.12, 10.35], [3.38, 14.15, 10.48], [5.62, 10.1, 10.66], [1.16, 12.55, 11.55], [1.16, 15.74, 11.55], [3.99, 11.7, 12.08], [3.99, 8.51, 12.08], [2.77, 14.14, 13.0], [0.56, 10.1, 13.07], [0.0, 8.08, 13.26], [0.0, 12.12, 13.26], [5.11, 14.14, 13.45], [2.9, 10.1, 13.51], [1.68, 12.55, 14.44], [1.68, 15.74, 14.44], [4.52, 11.7, 14.97], [4.52, 8.51, 14.97], [0.06, 14.14, 15.9], [2.27, 10.1, 15.96], [2.84, 8.08, 16.15], [2.84, 12.12, 16.15], [3.4, 14.14, 16.34], [5.61, 10.1, 16.41], [1.16, 12.55, 17.33], [1.16, 15.74, 17.33], [3.99, 11.7, 17.86], [3.99, 8.51, 17.86], [2.77, 14.14, 18.79], [0.56, 10.1, 18.86], [0.0, 8.08, 19.04], [0.0, 12.12, 19.04], [5.11, 14.14, 19.23], [2.9, 10.1, 19.3], [1.68, 12.55, 20.22], [1.68, 15.74, 20.22], [4.51, 11.72, 20.77], [4.5, 8.51, 20.75], [0.04, 14.13, 21.64], [2.29, 10.11, 21.81], [2.84, 8.09, 21.93], [2.85, 12.13, 21.98], [3.37, 14.14, 22.19], [5.58, 10.11, 22.24], [1.1, 12.49, 23.07], [1.07, 15.8, 23.0], [4.02, 11.72, 23.72], [4.01, 8.48, 23.68], [2.89, 14.12, 24.69], [0.4, 10.09, 24.73], [0.14, 7.98, 24.77], [0.14, 12.2, 24.8], [5.2, 14.16, 25.01], [2.77, 10.04, 25.09], [1.94, 12.23, 25.74], [1.93, 16.06, 25.64], [3.93, 13.5, 49.45], [2.31, 11.89, 49.09], [5.56, 9.71, 49.09], [3.93, 10.8, 47.7], [1.09, 13.49, 47.67], [5.3, 12.12, 46.29], [2.55, 9.48, 46.29], [1.09, 10.79, 44.66], [3.92, 13.49, 44.7], [5.36, 9.4, 43.08], [2.48, 12.18, 43.08], [1.08, 13.48, 41.7], [3.91, 10.78, 41.7], [2.48, 9.39, 40.33], [5.36, 12.17, 40.33], [3.93, 13.48, 38.7], [1.08, 10.79, 38.74], [2.53, 12.1, 37.11], [5.32, 9.49, 37.11], [3.92, 10.79, 35.74], [1.08, 13.48, 35.74], [5.31, 12.09, 34.36], [2.52, 9.48, 34.36], [1.09, 10.79, 32.73], [3.92, 13.49, 32.77], [5.41, 9.41, 31.12], [2.45, 12.16, 31.17], [1.05, 13.48, 29.77], [3.94, 10.81, 29.8], [2.71, 9.32, 28.32], [5.08, 12.41, 28.36], [1.32, 11.17, 27.75], [3.93, 8.11, 49.45], [2.31, 6.5, 49.09], [5.56, 4.32, 49.09], [3.93, 5.41, 47.7], [1.09, 8.1, 47.67], [5.3, 6.73, 46.29], [2.55, 4.09, 46.29], [1.09, 5.4, 44.66], [3.92, 8.1, 44.7], [5.36, 4.01, 43.08], [2.48, 6.8, 43.08], [1.08, 8.09, 41.7], [3.91, 5.4, 41.7], [2.48, 4.0, 40.33], [5.36, 6.79, 40.33], [3.93, 8.1, 38.7], [1.08, 5.4, 38.74], [2.53, 6.71, 37.11], [5.32, 4.1, 37.11], [3.92, 5.4, 35.74], [1.08, 8.09, 35.74], [5.31, 6.7, 34.36], [2.52, 4.09, 34.36], [1.09, 5.4, 32.73], [3.92, 8.1, 32.77], [5.39, 4.02, 31.17], [2.45, 6.82, 31.12], [1.09, 8.1, 29.65], [3.94, 5.43, 29.81], [2.7, 3.83, 28.5], [5.17, 6.95, 28.34], [1.09, 5.4, 27.5], [3.93, 2.72, 49.45], [2.31, 1.12, 49.09], [5.56, 15.09, 49.09], [3.93, 0.02, 47.7], [1.09, 2.71, 47.67], [5.3, 1.34, 46.29], [2.55, 14.86, 46.29], [1.09, 0.01, 44.66], [3.92, 2.71, 44.7], [5.36, 14.79, 43.08], [2.48, 1.41, 43.08], [1.08, 2.7, 41.7], [3.91, 0.01, 41.7], [2.48, 14.78, 40.33], [5.36, 1.4, 40.33], [3.93, 2.71, 38.7], [1.08, 0.01, 38.74], [2.53, 1.32, 37.11], [5.32, 14.88, 37.11], [3.92, 0.01, 35.74], [1.08, 2.7, 35.74], [5.31, 1.31, 34.36], [2.52, 14.87, 34.36], [1.09, 0.01, 32.73], [3.92, 2.71, 32.77], [5.37, 14.81, 31.16], [2.44, 1.38, 31.15], [1.05, 2.72, 29.74], [3.88, 16.15, 29.79], [2.68, 14.54, 28.44], [5.08, 1.55, 28.31], [1.04, 16.14, 27.74]], "largest_force_eV_per_A": 0.028}, "notes_on_the_results": {"known_limit": "Our DFT code often warns that a k-mesh, which is shifted off Γ, lacks the crystal's symmetry. For 107 bulk crystals with that warning, the HSE06 gaps were within 0.1 eV of VASP's. Its effect on the slabs is untested. ", "warnings": ["Ag₂ZnSnS₄'s bare levels, and so the dipole, are those of its partly filled plane, and may be far from a real surface's. So may the line-up, where the crystals hardly bond."]}, "run_times": ["structure search with the learned potential PET-MAD and D3 (236 atoms): 503 s on 16 vCPUs (AMD EPYC).", "r²SCAN+rVV10 potentials and edges of a bulk crystal in our DFT code, 2 runs (8 to 20 atoms): 5 to 11 s each on 16 vCPUs (AMD EPYC).", "HSE06 band edges of a bulk crystal in our DFT code (20 atoms): 10 s on 60 vCPUs (AMD EPYC).", "HSE06 band edges of a bulk crystal in our DFT code (8 atoms): 12 s on 16 vCPUs (AMD EPYC).", "r²SCAN+rVV10 relaxation of a slab in our DFT code, 3 runs (96 to 236 atoms): 158 to 2,388 s each on 16 vCPUs (AMD EPYC, Intel Xeon).", "r²SCAN+rVV10 single point of a slab in our DFT code, 3 runs (96 to 236 atoms): 56 to 720 s each on 16 vCPUs (AMD EPYC)."]}